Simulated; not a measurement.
{"material": "P4₂/mbc PdSe(100) on Pbca ZnAs(001)", "family": "junctions of semiconductors and insulators", "design": {"substrate": "ZnAs", "film": "PdSe", "fit": 1}, "method": "One abrupt interface between two stoichiometric slabs in vacuum, at 0 K, with the film strained to the substrate. Indices are on the axes of each space group's standard setting. Each crystal was relaxed beforehand in r²SCAN+rVV10 in VASP. The learned potential PET-MAD ranked its faces and endings, and with D3 chose the arrangement, and but for magnetic metals and some other magnets set the film's thinning and inner displacements and each slab's far face, which DFT holds as they are. r²SCAN+rVV10 in our DFT code (PAW, 480 eV, dipole correction) relaxed up to 6 Å on each side of the interface, and the same atoms of each slab alone, for up to three pairs of endings. The values are those of the pair with the highest work of separation less the cost of its two cuts, which is the potential's less what the bare slabs gain in DFT. Band edges are those of the unstrained bulk crystals in HSE06, plus any spin–orbit shift, lined up by the atoms' potentials in each slab's middle, and followed to the interface along any field there. The spin–orbit shifts of ZnAs and PdSe are from r²SCAN in VASP.", "check_against_measurements": {"summary": "The valence offsets were compared with published measurements on 103 pairs, whatever face was measured, and the conduction offsets on 40, many of them derived from measured gaps. They were 0.91 and 0.93 eV off (root mean square). Half of the valence offsets were within 0.38 eV, but 19 missed by over 1 eV, and the worst by 3.9 eV. Sorted afterwards, those with a face that is said to be made neutral by a partly filled plane, or with a warning of a field, did no better than predicting no change, and those with a gap of over 6 eV were about 1.2 eV off. The work and the dipole are unchecked. About a fifth of the library was added after this comparison: most of its magnets, ordered alloys and semimetals, every crystal of over 24 atoms, and those with Pr, Nd or a noble gas.", "properties": {"valence offset": {"bar": "missed, with a mean error in a change of 0.92 eV, against a bar of 0.35 and 1.76 for predicting no change", "least_change_taken_as_resolved": "0.95 eV"}, "conduction offset": {"bar": "missed, with a mean error in a change of 0.70 eV, against a bar of 0.35 and 1.42 for predicting no change", "least_change_taken_as_resolved": "0.95 eV"}}}, "warnings": ["Only those faces of PdSe that have small cells were tried, so it may have one of lower energy.", "Nothing tests how far the two crystals would react in time, or whether this interface could be grown. Other faces, endings or oxygen contents can give very different values."], "caution": "Some of these results are doubtful; see the notes after them.", "substrate": {"formula": "ZnAs", "space_group": "Pbca", "lattice_lengths_A": [5.661, 7.215, 7.531], "face": "(001)", "cells_in_the_ending": 1, "outer_planes_before_relaxing": "Zn₂As₂, Zn₂As₂ at 1.9 Å", "on_the_relaxed_bare_face": "each element's outermost atom lies at a depth of 0.0 Å for As and 0.6 Å for Zn", "hse06_gap_eV": 0.91, "r2scan_rvv10_gap_without_spin_orbit_coupling_eV": 0.78, "spin_orbit_coupling_included": true, "bare_ionisation_energy_eV": 4.86, "bare_electron_affinity_eV": 3.95}, "film": {"formula": "PdSe", "space_group": "P4_2/mbc", "lattice_lengths_A": [11.649, 11.649, 7.026], "face": "(100)", "cells_in_the_ending": 1, "outer_planes_before_relaxing": "Pd, Pd₂Se₄ at 0.7 Å, Pd₂ at 1.1 Å, Se₂ at 1.5 Å", "on_the_relaxed_bare_face": "each element's outermost atom lies at a depth of 0.0 Å for Se and 0.2 Å for Pd", "note": "The lattice lengths are the unstrained crystal's, and the bare levels the strained film's.", "hse06_gap_eV": 0.89, "r2scan_rvv10_gap_without_spin_orbit_coupling_eV": 0.36, "spin_orbit_coupling_included": true, "bare_ionisation_energy_eV": 6.14, "bare_electron_affinity_eV": 5.25}, "fit": "1 cell of PdSe(100) on 2 of ZnAs(001), with [001] along [010], in 81.7 Å² and 192 atoms; the film is strained by +2.7% and −2.8% in the plane and +0.1% along its normal", "values": {"valence_offset_eV": -0.64, "conduction_offset_eV": -0.66, "work_of_separation_J_per_m2": 1.41, "shortest_distance_across_A": 2.44, "interface_dipole_eV": 0.65, "alignment": "staggered (type II), with the lower conduction edge in PdSe and the higher valence edge in ZnAs"}, "standard_errors": {}, "definitions": {"valence_offset_eV": "The film's valence edge less the substrate's.", "conduction_offset_eV": "The film's conduction edge less the substrate's.", "work_of_separation_J_per_m2": "The energy to part the interface into two relaxed slabs, with the film still strained.", "shortest_distance_across_A": "The shortest distance between an atom of the substrate and one of the film.", "interface_dipole_eV": "How far joining raises the film's levels against the substrate's, from where a common vacuum level puts them."}, "search": ["the learned potential PET-MAD, with D3's dispersion, relaxed 32 placings of 2 pairs of endings, and has a work of separation of 1.44 J/m² for this one", "ZnAs ends, before relaxing and in one cell of its face, in Zn₂As₂, Zn₂As₂ at 1.9 Å", "PdSe ends, before relaxing and in one cell of its face, in Pd, Pd₂Se₄ at 0.7 Å, Pd₂ at 1.1 Å, Se₂ at 1.5 Å"], "other_endings": ["in the same DFT with PdSe ending in Pd, Se₂ at 0.6 Å, Pd₂ at 1.1 Å, Pd₂Se₄ at 1.5 Å, which ranks 0.37 J/m² behind: valence offset −0.36 eV, conduction offset −0.38 eV, dipole +0.77 eV and work of separation 1.11 J/m², with a bare ionisation energy of 5.99 eV for PdSe and Se–Zn nearest across (its joined cell's furthest atom, of Pd, moved 1.01 Å; less sure, for a field in a slab, next to no gap in the joined cell and states deep in a bare slab's gap)"], "bonding": "shortest distance across 2.44 Å (Se–Zn, the film's atom first); contacts within 1.17 times their covalent radii and 0.7 Å of both atoms' shortest: Se–Zn 4.9 per nm² at 2.44–2.61 Å, Pd–As 4.9 per nm² at 2.46–2.53 Å, Pd–Zn 3.7 per nm² at 2.54–2.83 Å", "structure": {"cell_A": [[0.0, 7.215, 0.0], [-11.322, 0.0, 0.0], [0.0, 0.0, 57.6]], "symbols": "Zn Zn As As As As Zn Zn Zn Zn As As As As Zn Zn Zn Zn As As As As Zn Zn Zn Zn As As As As Zn Zn Zn Zn As As As As Zn Zn Zn Zn As As As As Zn Zn Zn Zn As As As As Zn Zn Zn Zn As As As As Zn Zn Zn Zn As As As As Zn Zn Zn Zn As As As As Zn Zn Zn Zn As As As As Zn Zn Zn Zn As As As As Zn Zn Pd Se Se Se Se Pd Pd Pd Pd Se Se Pd Pd Se Se Pd Pd Pd Pd Se Se Se Se Pd Pd Se Se Se Se Pd Pd Pd Pd Se Se Pd Pd Se Se Pd Pd Pd Pd Se Se Se Se Pd Pd Se Se Se Se Pd Pd Pd Pd Se Se Pd Pd Se Se Pd Pd Pd Pd Se Se Se Se Pd Pd Se Se Se Se Pd Pd Pd Pd Se Se Pd Pd Se Se Pd Pd Pd Pd Se Se Se Se Pd", "substrate_atoms": 96, "positions_from_the_learned_potential_A": [[-2.77, 6.19, 7.45], [-5.73, 2.58, 7.45], [-2.06, 4.0, 6.9], [-0.77, 0.39, 6.9], [-3.58, 3.06, 8.56], [-4.92, 6.67, 8.56], [-2.36, 1.01, 8.86], [-0.49, 4.62, 8.86], [-5.39, 0.87, 10.54], [-3.11, 4.47, 10.54], [-0.8, 3.09, 10.8], [-2.03, 6.69, 10.8], [-4.88, 4.14, 12.32], [-3.61, 0.53, 12.32], [-0.22, 6.38, 12.56], [-2.61, 2.77, 12.56], [-3.05, 6.38, 14.31], [-5.44, 2.77, 14.31], [-2.05, 4.14, 14.55], [-0.78, 0.53, 14.55], [-3.61, 3.07, 16.08], [-4.88, 6.68, 16.08], [-2.61, 0.84, 16.32], [-0.22, 4.44, 16.32], [-5.44, 0.84, 18.08], [-3.05, 4.44, 18.08], [-0.78, 3.07, 18.32], [-2.05, 6.68, 18.32], [-4.88, 4.14, 19.85], [-3.61, 0.53, 19.85], [-0.22, 6.38, 20.09], [-2.61, 2.77, 20.09], [-3.05, 6.38, 21.84], [-5.44, 2.77, 21.84], [-2.05, 4.14, 22.08], [-0.78, 0.53, 22.08], [-3.62, 3.07, 23.58], [-4.9, 6.7, 23.62], [-2.66, 0.85, 23.81], [-0.21, 4.42, 23.89], [-5.57, 0.82, 25.64], [-2.82, 4.54, 25.37], [-0.75, 3.14, 26.04], [-2.06, 6.79, 25.83], [-4.48, 4.34, 27.12], [-3.77, 0.5, 27.25], [-0.39, 6.42, 27.66], [-2.71, 2.66, 27.64], [-8.43, 6.19, 7.45], [-0.07, 2.58, 7.45], [-7.72, 4.0, 6.9], [-6.43, 0.39, 6.9], [-9.24, 3.06, 8.56], [-10.58, 6.67, 8.56], [-8.02, 1.01, 8.86], [-6.15, 4.62, 8.86], [-11.05, 0.87, 10.54], [-8.77, 4.47, 10.54], [-6.46, 3.09, 10.8], [-7.69, 6.69, 10.8], [-10.54, 4.14, 12.32], [-9.27, 0.53, 12.32], [-5.88, 6.38, 12.56], [-8.27, 2.77, 12.56], [-8.71, 6.38, 14.31], [-11.1, 2.77, 14.31], [-7.71, 4.14, 14.55], [-6.44, 0.53, 14.55], [-9.27, 3.07, 16.08], [-10.54, 6.68, 16.08], [-8.27, 0.84, 16.32], [-5.88, 4.44, 16.32], [-11.1, 0.84, 18.08], [-8.71, 4.44, 18.08], [-6.44, 3.07, 18.32], [-7.71, 6.68, 18.32], [-10.54, 4.14, 19.85], [-9.27, 0.53, 19.85], [-5.88, 6.38, 20.09], [-8.27, 2.77, 20.09], [-8.71, 6.38, 21.84], [-11.1, 2.77, 21.84], [-7.71, 4.14, 22.08], [-6.44, 0.53, 22.08], [-9.26, 3.08, 23.61], [-10.56, 6.69, 23.62], [-8.3, 0.84, 23.83], [-5.85, 4.45, 23.88], [-11.21, 0.92, 25.53], [-8.55, 4.55, 25.45], [-6.34, 3.16, 25.98], [-7.75, 6.78, 25.95], [-10.35, 4.45, 27.18], [-9.45, 0.77, 27.23], [-6.43, 5.97, 27.9], [-8.33, 2.87, 27.54], [-0.34, 5.86, 50.52], [-9.79, 4.16, 50.7], [-9.8, 0.33, 50.7], [-4.99, 0.28, 50.46], [-4.99, 4.21, 50.47], [-7.38, 0.12, 50.14], [-7.38, 4.37, 50.15], [-3.6, 2.25, 49.97], [-11.18, 2.25, 50.0], [-1.63, 3.89, 49.65], [-1.63, 0.61, 49.65], [-9.62, 5.86, 48.8], [-4.43, 5.85, 48.69], [-7.13, 3.86, 47.83], [-7.14, 0.63, 47.83], [-5.28, 2.24, 47.57], [-8.89, 2.25, 47.27], [-1.44, 4.1, 47.22], [-1.45, 0.41, 47.21], [-10.35, 0.28, 47.11], [-10.34, 4.23, 47.1], [-3.86, 0.37, 47.03], [-3.85, 4.12, 47.03], [-6.99, 5.85, 46.38], [-9.85, 5.87, 45.35], [-1.63, 4.08, 44.77], [-1.64, 0.44, 44.76], [-6.48, 4.25, 44.62], [-6.48, 0.24, 44.62], [-4.06, 0.42, 44.58], [-4.06, 4.06, 44.58], [-7.93, 2.25, 44.37], [-0.15, 2.26, 44.21], [-9.69, 0.62, 43.81], [-9.67, 3.89, 43.81], [-1.18, 5.86, 43.18], [-6.84, 5.86, 42.77], [-4.02, 0.62, 42.14], [-4.01, 3.89, 42.14], [-5.81, 2.26, 41.74], [-2.27, 2.25, 41.57], [-9.72, 4.06, 41.36], [-9.72, 0.41, 41.37], [-0.82, 4.25, 41.33], [-0.82, 0.24, 41.33], [-7.3, 0.44, 41.19], [-7.29, 4.08, 41.18], [-4.19, 5.87, 40.6], [-1.32, 5.85, 39.52], [-9.53, 4.07, 38.93], [-9.53, 0.43, 38.94], [-4.69, 0.26, 38.79], [-4.68, 4.27, 38.79], [-7.11, 0.44, 38.76], [-7.1, 4.09, 38.75], [-3.24, 2.26, 38.55], [-11.02, 2.25, 38.39], [-1.48, 3.89, 37.98], [-1.5, 0.62, 37.98], [-9.99, 5.87, 37.35], [-4.33, 5.87, 36.94], [-7.14, 3.88, 36.31], [-7.16, 0.62, 36.31], [-5.36, 2.25, 35.9], [-8.9, 2.26, 35.75], [-1.44, 4.09, 35.54], [-1.45, 0.44, 35.54], [-10.35, 0.26, 35.5], [-10.34, 4.27, 35.5], [-3.87, 0.43, 35.35], [-3.87, 4.07, 35.36], [-6.97, 5.85, 34.78], [-9.87, 5.88, 33.67], [-1.65, 4.16, 33.09], [-1.66, 0.47, 33.11], [-6.51, 4.22, 33.01], [-6.51, 0.27, 33.01], [-4.09, 0.43, 32.94], [-4.09, 4.13, 32.95], [-7.98, 2.26, 32.76], [-0.19, 2.3, 32.56], [-9.71, 0.65, 32.15], [-9.7, 3.9, 32.1], [-1.16, 5.94, 31.49], [-6.97, 5.87, 31.27], [-4.03, 0.7, 30.53], [-4.09, 3.99, 30.52], [-5.79, 2.32, 30.02], [-2.25, 2.38, 30.12], [-9.86, 4.0, 29.57], [-9.6, 0.57, 29.66], [-0.94, 4.36, 29.63], [-0.72, 0.43, 29.72], [-7.19, 0.39, 29.59], [-7.36, 4.16, 29.47], [-4.12, 5.99, 28.94]], "relaxed_positions_A": [[-2.77, 6.19, 7.45], [-5.73, 2.58, 7.45], [-2.06, 4.0, 6.9], [-0.77, 0.39, 6.9], [-3.58, 3.06, 8.56], [-4.92, 6.67, 8.56], [-2.36, 1.01, 8.86], [-0.49, 4.62, 8.86], [-5.39, 0.87, 10.54], [-3.11, 4.47, 10.54], [-0.8, 3.09, 10.8], [-2.03, 6.69, 10.8], [-4.88, 4.14, 12.32], [-3.61, 0.53, 12.32], [-0.22, 6.38, 12.56], [-2.61, 2.77, 12.56], [-3.05, 6.38, 14.31], [-5.44, 2.77, 14.31], [-2.05, 4.14, 14.55], [-0.78, 0.53, 14.55], [-3.61, 3.07, 16.08], [-4.88, 6.68, 16.08], [-2.61, 0.84, 16.32], [-0.22, 4.44, 16.32], [-5.44, 0.84, 18.08], [-3.05, 4.44, 18.08], [-0.78, 3.07, 18.32], [-2.05, 6.68, 18.32], [-4.88, 4.14, 19.85], [-3.61, 0.53, 19.85], [-0.22, 6.38, 20.09], [-2.61, 2.77, 20.09], [-3.05, 6.38, 21.84], [-5.44, 2.77, 21.84], [-2.05, 4.14, 22.08], [-0.78, 0.53, 22.08], [-3.61, 3.07, 23.57], [-4.91, 6.69, 23.62], [-2.68, 0.85, 23.79], [-0.21, 4.41, 23.91], [-5.56, 0.77, 25.68], [-2.8, 4.54, 25.36], [-0.74, 3.13, 26.06], [-2.08, 6.8, 25.83], [-4.47, 4.36, 27.09], [-3.76, 0.49, 27.3], [-0.34, 6.46, 27.6], [-2.75, 2.68, 27.7], [-8.43, 6.19, 7.45], [-0.07, 2.58, 7.45], [-7.72, 4.0, 6.9], [-6.43, 0.39, 6.9], [-9.24, 3.06, 8.56], [-10.58, 6.67, 8.56], [-8.02, 1.01, 8.86], [-6.15, 4.62, 8.86], [-11.05, 0.87, 10.54], [-8.77, 4.47, 10.54], [-6.46, 3.09, 10.8], [-7.69, 6.69, 10.8], [-10.54, 4.14, 12.32], [-9.27, 0.53, 12.32], [-5.88, 6.38, 12.56], [-8.27, 2.77, 12.56], [-8.71, 6.38, 14.31], [-11.1, 2.77, 14.31], [-7.71, 4.14, 14.55], [-6.44, 0.53, 14.55], [-9.27, 3.07, 16.08], [-10.54, 6.68, 16.08], [-8.27, 0.84, 16.32], [-5.88, 4.44, 16.32], [-11.1, 0.84, 18.08], [-8.71, 4.44, 18.08], [-6.44, 3.07, 18.32], [-7.71, 6.68, 18.32], [-10.54, 4.14, 19.85], [-9.27, 0.53, 19.85], [-5.88, 6.38, 20.09], [-8.27, 2.77, 20.09], [-8.71, 6.38, 21.84], [-11.1, 2.77, 21.84], [-7.71, 4.14, 22.08], [-6.44, 0.53, 22.08], [-9.25, 3.07, 23.61], [-10.57, 6.68, 23.63], [-8.3, 0.83, 23.84], [-5.86, 4.43, 23.88], [-11.21, 0.9, 25.55], [-8.52, 4.5, 25.48], [-6.3, 3.13, 25.97], [-7.76, 6.76, 25.94], [-10.35, 4.43, 27.21], [-9.42, 0.76, 27.25], [-6.38, 6.0, 27.9], [-8.32, 2.87, 27.51], [-0.34, 5.86, 50.57], [-9.79, 4.17, 50.75], [-9.8, 0.34, 50.75], [-4.99, 0.28, 50.52], [-4.99, 4.21, 50.52], [-7.38, 0.12, 50.19], [-7.37, 4.37, 50.2], [-3.6, 2.25, 50.02], [-11.17, 2.25, 50.06], [-1.63, 3.89, 49.7], [-1.63, 0.61, 49.7], [-9.62, 5.86, 48.85], [-4.43, 5.85, 48.74], [-7.13, 3.86, 47.88], [-7.14, 0.63, 47.88], [-5.28, 2.25, 47.62], [-8.89, 2.26, 47.32], [-1.44, 4.1, 47.27], [-1.45, 0.41, 47.26], [-10.35, 0.28, 47.16], [-10.34, 4.24, 47.15], [-3.86, 0.37, 47.08], [-3.85, 4.12, 47.08], [-6.99, 5.85, 46.43], [-9.84, 5.88, 45.4], [-1.63, 4.09, 44.82], [-1.64, 0.45, 44.81], [-6.48, 4.25, 44.67], [-6.48, 0.24, 44.67], [-4.06, 0.42, 44.63], [-4.06, 4.07, 44.63], [-7.93, 2.25, 44.42], [-0.14, 2.27, 44.27], [-9.68, 0.63, 43.86], [-9.67, 3.89, 43.86], [-1.18, 5.86, 43.23], [-6.84, 5.86, 42.82], [-4.02, 0.63, 42.19], [-4.01, 3.89, 42.19], [-5.81, 2.26, 41.79], [-2.26, 2.26, 41.63], [-9.72, 4.07, 41.42], [-9.72, 0.42, 41.42], [-0.82, 4.25, 41.38], [-0.82, 0.24, 41.38], [-7.3, 0.45, 41.24], [-7.29, 4.09, 41.23], [-4.19, 5.88, 40.66], [-1.31, 5.86, 39.57], [-9.53, 4.07, 38.98], [-9.53, 0.43, 38.99], [-4.69, 0.26, 38.84], [-4.68, 4.28, 38.84], [-7.11, 0.45, 38.81], [-7.1, 4.09, 38.8], [-3.24, 2.26, 38.6], [-11.02, 2.25, 38.44], [-1.48, 3.89, 38.03], [-1.49, 0.62, 38.03], [-9.99, 5.87, 37.4], [-4.33, 5.87, 36.99], [-7.14, 3.89, 36.36], [-7.15, 0.62, 36.36], [-5.36, 2.25, 35.96], [-8.9, 2.26, 35.8], [-1.44, 4.1, 35.59], [-1.45, 0.45, 35.59], [-10.35, 0.26, 35.55], [-10.34, 4.28, 35.55], [-3.87, 0.43, 35.41], [-3.87, 4.07, 35.42], [-6.97, 5.86, 34.83], [-9.87, 5.88, 33.72], [-1.64, 4.15, 33.13], [-1.64, 0.46, 33.15], [-6.5, 4.23, 33.06], [-6.5, 0.26, 33.05], [-4.07, 0.41, 32.99], [-4.07, 4.13, 32.99], [-7.97, 2.26, 32.79], [-0.17, 2.3, 32.58], [-9.7, 0.65, 32.18], [-9.69, 3.9, 32.14], [-1.13, 5.93, 31.51], [-6.96, 5.86, 31.29], [-4.01, 0.71, 30.58], [-4.09, 3.95, 30.57], [-5.8, 2.3, 30.06], [-2.22, 2.37, 30.17], [-9.87, 4.0, 29.6], [-9.6, 0.55, 29.7], [-0.94, 4.36, 29.64], [-0.72, 0.41, 29.71], [-7.2, 0.38, 29.61], [-7.35, 4.16, 29.48], [-4.09, 5.97, 29.01]], "largest_force_eV_per_A": 0.01}, "notes_on_the_results": {"warnings": ["The comparison with measurements had no search of the whole zone, and took every spin–orbit shift from r²SCAN, so it doesn't test how the edges of ZnAs are found here."]}, "run_times": ["structure search with the learned potential PET-MAD and D3 (192 atoms): 473 s on 16 vCPUs (AMD EPYC).", "r²SCAN+rVV10 potentials and edges of a bulk crystal in our DFT code, 2 runs (16 to 48 atoms): 7 to 15 s each on 16 vCPUs (AMD EPYC).", "HSE06 band edges of a bulk crystal in our DFT code (16 atoms): 13 s on 16 vCPUs (AMD EPYC).", "HSE06 band edges of a bulk crystal in our DFT code (48 atoms): 32 s on 60 vCPUs (AMD EPYC).", "r²SCAN+rVV10 relaxation of a slab in our DFT code, 5 runs (96 to 192 atoms): 137 to 907 s each on 16 vCPUs (AMD EPYC, Intel Xeon).", "r²SCAN+rVV10 single point of a slab in our DFT code, 5 runs (96 to 192 atoms): 99 to 545 s each on 16 vCPUs (AMD EPYC, Intel Xeon).", "HSE06 band edges of ZnAs, at listed points and over the zone, in our DFT code (16 atoms): 15 s on 16 vCPUs (AMD EPYC).", "HSE06 band edges of PdSe, at listed points and over the zone, in our DFT code (48 atoms): 74 s on 16 vCPUs (AMD EPYC)."]}